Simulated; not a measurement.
{"reaction": "Ta(CH3)2I3 + Al(CH3)3 → Ta(CH3)3I2 + Al(CH3)2I", "what": "Exchange of ligands in the gas: I on Ta changes places with CH3 on the Al of Al(CH3)3.", "about": "One reaction of two uncharged molecules in the gas. The first is a precursor for atomic layer or chemical vapour deposition, a fragment of one or the product of its earlier exchanges, and the other a co-reactant, etchant, by-product or radical that it may meet. Such reactions run where doses overlap, and are only analogues of those on a surface. The reaction was listed by rule, so the same pair may react faster in another way, and its molecules may never have been made. Each is taken as a monomer, though some, such as BH3 and many of Al's, dimerise. Formulas show which atoms are joined, and no multiple bonds.", "method": {"program": "PySCF 2.15.1, in Gaussian basis sets with density fitting. Elements beyond Kr have scalar-relativistic core potentials, and lighter ones no relativity.", "search": "The learned potential OrbMol-v2 searched each molecule's shapes, conformers and spins. It sought the path from random guesses with the bonds half made, and by drawing the free molecules together, and followed each saddle down on both sides. Isomers of one complex are taken to interconvert freely.", "structures": "The lowest few forms of each molecule and the lowest path's saddles were relaxed in ωB97X-D3(BJ), in def2-TZVP with def2-SVP on C and H. So were that path's intermediates, and the reactants' complex and the deepest one where the potential binds them by over 34 kJ/mol, in one whole spin. That functional also gave the harmonic vibrations (by finite differences), the dipoles, the Mayer bond orders and the Hirshfeld charges, whose free atoms are spherical, spin-restricted Hartree–Fock ones.", "energies": "Single points on those structures in def2-TZVPD, with no counterpoise correction. ωB97M-V is the main method, and each molecule has the spin that is lowest in it. Open shells are unrestricted, and so is a singlet saddle, pair's complex or molecule with a partly filled d shell, where ωB97X-D3(BJ) finds that lower. Those states were tested for stability only in that functional, from which the others start. The d⁰ molecules of Cr, Ru and Os were tested too, unless a doubt says otherwise, but are taken as open shells only where all four functionals prefer that by 8 kJ/mol or more, since exact exchange favours it. Other singlet molecules are restricted and untested. r²SCAN has no exact exchange, and usually puts barriers too low. Spin–orbit coupling is left out, but for the levels of free O, OH and halogen atoms, which are from separate first-order PBE0 runs in our DFT code.", "CCSD(T)": "On restricted Hartree–Fock orbitals with a frozen core, in def2-TZVPP, plus MP2's change on going to def2-QZVPP. It isn't extrapolated to a complete basis. Transition metals' outer s and p shells, and the d shells of Ga to Br and In to I, are correlated in these valence bases with no counterpoise correction, which overbinds their saddles and complexes (by up to 26 kJ/mol, or 39%, in a few tests in MP2).", "thermal_terms": "Ideal gases at 1 bar, of rigid rotors with unscaled harmonic vibrations, each in one conformer. The entropy of modes under about 100 cm⁻¹ is damped by Grimme's formula. All the methods share these terms.", "rates": "Transition-state theory from the free reactants over each saddle, with Eckart's tunnelling. That is in series with their meeting, as hard spheres 5 Å across, and with the products' parting, by detailed balance with such a meeting (or for a single product, with its falling apart at kT/h). They're forward rates, in the limit of high pressure, with any complex in a steady state. An error of 10 kJ/mol changes one eightfold at 300 °C. The shared entropies' error can be tenfold too, and isn't in the spread."}, "known_errors": ["Against measurements on small molecules, ωB97M-V missed three of our five marks. Its reaction enthalpies are off by 7 kJ/mol on average (8%) in 27 cases with no transition metal, which passed, and by 20 (24%) in 14 with one, which missed. Its 16 rates of abstraction are off threefold on average, which passed. Its 12 other rates are off twentyfold, and their changes between like cases by 106%, which missed. The worst are its only two of transition metals: Ti(NMe2)4 with NH3 is ten million times too slow, for no known reason, and Fe(CO)4 with H2, which changes spin, 20,000 times too fast. Its 20 activation energies are off by 7 kJ/mol (42%), which missed. In that order CCSD(T), which lacks that Ti case, is off by 6%, 16%, elevenfold, eightfold and 21%. Four more cases have no calculated rate. Nearly all the rates are of silanes and germanes, and none is of Mo, W, Ru, Rh or Ir, nor of an exchange between centres, a silylation, an addition to an oxo or a transfer of O.", "In 47 random cases with a rate, most of them small, a separate search from other random starts gave one over ten times higher in 1 (2%), by 300,000 times, and over ten times lower in 2.", "DFT refines only the potential's lowest saddle for a stage, unless that fails. "], "molecules": {"Ta(CH3)2I3": {"spin": "singlet", "reacting_bonds": ["Ta–I 2.66 Å, order 1.18"], "charges_e": ["Ta +0.52"], "dipole_D": 0.74, "symmetry_number": 2}, "Al(CH3)3": {"spin": "singlet", "reacting_bonds": ["Al–C 1.96 Å, order 1.05"], "dipole_D": 0.01, "symmetry_number": 6}, "Ta(CH3)3I2": {"spin": "singlet", "reacting_bonds": ["Ta–C 2.14 Å, order 1.12"], "charges_e": ["Ta +0.61"], "dipole_D": 0.12, "symmetry_number": 6}, "Al(CH3)2I": {"spin": "singlet", "reacting_bonds": ["Al–I 2.47 Å, order 1.13"], "charges_e": ["Al +0.53"], "dipole_D": 2.25, "symmetry_number": 2}}, "reaction_enthalpy_at_298_K_kJ_mol": {"ωB97M-V": -23.7, "PW6B95-D3(BJ)": -13.3, "PBE0-D3(BJ)": -18.3, "r²SCAN-D4": -19.0, "CCSD(T)": -15.2, "range": "10.4 kJ/mol, 58% of their mean size", "signs": "agree"}, "of_which_zero_point_kJ_mol": 0.4, "reaction_entropy_at_298_K_J_mol_K": 6.6, "ωB97M-V_reaction_free_energy_at_1_bar_kJ_mol": {"100 °C": -26.4, "200 °C": -27.4, "300 °C": -28.4, "400 °C": -29.5}, "paths": [{"whole_spin": "singlet", "tries": 64, "path": "The lowest found. A lower one may exist.", "stages": [{"no_saddle_in_DFT": "On the potential the free reactants can fall together into the products' complex with no barrier. ωB97X-D3(BJ) single points at 22 places on that approach, from +6 to -62 kJ/mol over those molecules in their lowest spins, rise by 4 kJ/mol, so there may be a barrier of up to about that, but a search from their top found no saddle of this reaction."}], "lowest_complexes_found": [{"what": "the products' complex", "enthalpy_over_the_free_reactants_at_298_K_kJ_mol": {"ωB97M-V": -78.8, "PW6B95-D3(BJ)": -75.5, "PBE0-D3(BJ)": -72.1, "r²SCAN-D4": -56.5, "range": "22.3 kJ/mol, 32% of their mean size", "signs": "agree"}, "entropy_at_298_K_J_mol_K": -193.6, "parting": ["Ta–I 2.99 Å, order 0.57", "Al–C 3.77 Å, order 0.00"], "forming": ["Ta–C 2.15 Å, order 1.17", "Al–I 2.61 Å, order 0.66"], "other_bonds_between_the_two": ["I–Al 2.66 Å, order 0.57"], "charge_on_the_first_reactants_atoms_e": 0.14}, {"what": "the reactants' complex", "enthalpy_over_the_free_reactants_at_298_K_kJ_mol": {"ωB97M-V": -30.8, "PW6B95-D3(BJ)": -33.6, "PBE0-D3(BJ)": -33.5, "r²SCAN-D4": -27.6, "range": "6.0 kJ/mol, 19% of their mean size", "signs": "agree"}, "entropy_at_298_K_J_mol_K": -164.9, "parting": ["Ta–I 2.72 Å, order 0.98", "Al–C 1.97 Å, order 1.04"], "forming": ["Ta–C 4.42 Å, order 0.00", "Al–I 2.89 Å, order 0.30"], "charge_on_the_first_reactants_atoms_e": 0.25}]}], "rates": {"no_saddle": "The methods enter only by the reaction's free energy, so their agreement says nothing of the rate's error.", "°C": [100, 200, 300, 400], "log10_rate_constant_cm3_per_molecule_and_s": {"ωB97M-V": [-9.6, -9.5, -9.5, -9.4], "PW6B95-D3(BJ)": [-9.6, -9.5, -9.5, -9.5], "PBE0-D3(BJ)": [-9.6, -9.5, -9.5, -9.4], "r²SCAN-D4": [-9.6, -9.5, -9.5, -9.4], "CCSD(T)": [-9.6, -9.5, -9.5, -9.4], "range": [0.0, 0.0, 0.0, 0.1]}, "ωB97M-V_log10_chance_per_collision": [0.0, 0.0, 0.0, 0.0], "ωB97M-V_limited_at_300_°C_by": "the reactants' meeting, so this is only a ceiling, and the need to line up can make the real rate far lower"}, "doubts": ["Some of these results are doubtful; see the notes after them."], "notes_on_the_results": {"doubts": ["A stage of the singlet path has no saddle in DFT, and its rate takes that stage to be no bottleneck."]}, "run_times": ["search over shapes, conformers and spins, with the learned potential OrbMol-v2, 4 runs (10 to 15 atoms): 20 to 34 s each on 4 vCPUs (AMD EPYC).", "ωB97X-D3(BJ) relaxations and vibrations, and single points in four functionals, in PySCF, 2 runs (12 to 15 atoms): 793 to 2,006 s each on 8 vCPUs (AMD EPYC).", "ωB97X-D3(BJ) relaxations and vibrations, and single points in four functionals, in PySCF, 2 runs (10 to 13 atoms): 277 to 320 s each on 4 vCPUs (AMD EPYC).", "search for a reaction's path, with the learned potential OrbMol-v2 (25 atoms): 753 s on 16 vCPUs (AMD EPYC).", "ωB97X-D3(BJ) single points along a path, and a saddle search from its top, in PySCF (25 atoms): 12,467 s on 16 vCPUs (Intel Xeon).", "ωB97X-D3(BJ) relaxation of a complex, its vibrations, and single points in four functionals, in PySCF, 2 runs (25 atoms): 3,306 to 16,113 s each on 16 vCPUs (AMD EPYC, Intel Xeon).", "CCSD(T) in a triple-zeta basis, and MP2 in that and a quadruple-zeta one, in PySCF, 2 runs (12 to 15 atoms): 4,569 to 5,009 s each on 32 vCPUs (AMD EPYC, Intel Xeon).", "CCSD(T) in a triple-zeta basis, and MP2 in that and a quadruple-zeta one, in PySCF, 2 runs (10 to 13 atoms): 258 to 398 s each on 8 vCPUs (AMD EPYC)."]}